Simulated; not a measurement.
{"material": "Fm-3m YSb(100) on R-3m RbNdS₂(10-14)", "family": "metals on semiconductors and insulators", "design": {"substrate": "RbNdS2", "film": "YSb", "fit": 1}, "method": "One abrupt interface between two stoichiometric slabs in vacuum, at 0 K, with the film strained to the substrate. Indices are on the axes of each space group's standard setting. Each crystal was relaxed beforehand in r²SCAN+rVV10 in VASP. The learned potential PET-MAD ranked its faces and endings, and with D3 chose the arrangement, and but for magnetic metals and some other magnets set the film's thinning and inner displacements and each slab's far face, which DFT holds as they are. r²SCAN+rVV10 in our DFT code (PAW, 480 eV, dipole correction) relaxed up to 6 Å on each side of the interface, and the same atoms of each slab alone, for up to three pairs of endings. The values are those of the pair with the highest work of separation less the cost of its two cuts, which is the potential's less what the bare slabs gain in DFT. Band edges are those of the unstrained bulk crystals in HSE06, plus any spin–orbit shift from r²SCAN in VASP, lined up by the atoms' potentials in each slab's middle, and followed to the interface along any field there.", "check_against_measurements": {"summary": "The barriers were compared with published measurements on 249 pairs, whatever face was measured and with a pair's two barriers related by its measured gap, and were 0.45 eV off for electrons and 0.53 for holes (root mean square), with the largest misses on wide gaps. Their differences between two substrates under one metal beat predicting none, though for electrons only narrowly without the gaps of over 5 eV, but those between two metals on one substrate didn't: they were 0.44 eV off against 0.38, though 70% of those measured at 0.2 eV or more had the right sign. The works were compared with those of 62 pairs, mostly from liquid drops on ceramics or glass and then raised by 28% (the median by which the solid metals' calculated surface energies exceed their liquids' measured surface tensions), and were 0.76 J/m² too high on average, most of all on nitrides, SiC and diamond, and their differences were worse than predicting none (1.04 against 0.54 J/m²). The dipole is unchecked. Where two metals' barriers were calculated to differ by 0.65 eV or more, the measured difference was typically a third of that, so a ranking of metals is the calculation's, and may not hold in real contacts. The 25 electron barriers that were calculated at 0.6 eV or less, with 1.5 eV or more for holes, were 0.5 eV too low on average. About a fifth of the library was added after this comparison: most of its magnets, ordered alloys and semimetals, every crystal of over 24 atoms, and those with Pr, Nd or a noble gas. Eleven electron barriers with those metals, seven of them Cr's, were then 0.77 eV off, or 0.43 without Cr on BN, which was 2.2 eV too low. Three more were stopped unfinished.", "properties": {"electron barrier": {"bar": "missed, with an error in a change of substrate of 0.63 eV, against a bar of 0.40 and 1.31 for predicting no change", "least_change_taken_as_resolved": "0.65 eV"}, "hole barrier": {"bar": "missed, with an error in a change of substrate of 0.80 eV, against a bar of 0.40 and 1.71 for predicting no change", "least_change_taken_as_resolved": "0.8 eV"}}, "failed": {"a barrier's change between two metals on one substrate": "an error of 0.44 eV, against a bar of 0.40 and 0.38 for predicting no change", "work of separation": "an error in a change of 1.04 J/m², against a bar of 0.45 and 0.54 for predicting no change"}}, "known_limit": "Against measurements of liquid metals on crystals with a gap, this method's works of separation did worse than predicting no change. They are those of ideal, clean faces, and can be many times the measured ones, above all on diamond, SiC and nitrides.", "warnings": ["The 4f electrons of Nd are held in the core, as for a trivalent atom, by pslibrary's PAW files with an added f projector that was set by agreement with VASP.", "In real RbNdS₂, 4f levels can lie inside this gap, which may then be narrower, and neither code has them.", "Nothing tests how far the two crystals would react in time, or whether this interface could be grown. Other faces, endings or oxygen contents can give very different values."], "caution": "Some of these results are doubtful; see the notes after them.", "substrate": {"formula": "RbNdS2", "space_group": "R-3m", "lattice_lengths_A": [4.196, 4.196, 22.913], "face": "(10-14)", "cells_in_the_ending": 1, "outer_planes_before_relaxing": "RbNdS, S at 0.4 Å", "on_the_relaxed_bare_face": "each element's outermost atom lies at a depth of 0.0 Å for Rb, 0.0 Å for S and 0.4 Å for Nd", "hse06_gap_eV": 3.08, "r2scan_rvv10_gap_without_spin_orbit_coupling_eV": 2.53, "spin_orbit_coupling_included": true, "bare_ionisation_energy_eV": 5.21, "bare_electron_affinity_eV": 2.13}, "film": {"formula": "YSb", "space_group": "Fm-3m", "lattice_lengths_A": [6.192, 6.192, 6.192], "face": "(100)", "cells_in_the_ending": 1, "outer_planes_before_relaxing": "YSb, YSb at 3.1 Å", "on_the_relaxed_bare_face": "each element's outermost atom lies at a depth of 0.0 Å for Sb and 0.2 Å for Y", "note": "The lattice lengths are the unstrained crystal's, and the bare levels the strained film's.", "bare_work_function_eV": 4.01}, "fit": "2 cells of YSb(100) on 1 of RbNdS₂(10-14), with [011] along [1-210], in 37.9 Å² and 40 atoms; the film is strained by +3.3% and −4.2% in the plane and +0.3% along its normal", "values": {"electron_barrier_eV": 0.37, "hole_barrier_eV": 2.7, "work_of_separation_J_per_m2": 1.04, "shortest_distance_across_A": 2.8, "interface_dipole_eV": 1.5}, "standard_errors": {}, "definitions": {"electron_barrier_eV": "The substrate's conduction edge less the Fermi level.", "hole_barrier_eV": "The Fermi level less the substrate's valence edge.", "work_of_separation_J_per_m2": "The energy to part the interface into two relaxed slabs, with the film still strained.", "shortest_distance_across_A": "The shortest distance between an atom of the substrate and one of the film.", "interface_dipole_eV": "How far joining raises the film's levels against the substrate's, from where a common vacuum level puts them."}, "search": ["the learned potential PET-MAD, with D3's dispersion, relaxed 32 placings, and has a work of separation of 1.04 J/m² for this one", "RbNdS₂ ends, before relaxing and in one cell of its face, in RbNdS, S at 0.4 Å", "YSb ends, before relaxing and in one cell of its face, in YSb, YSb at 3.1 Å", "the potential has no spin, and was given La in place of Nd"], "other_endings": [], "bonding": "shortest distance across 2.80 Å (Y–S, the film's atom first); contacts within 1.17 times their covalent radii and 0.7 Å of both atoms' shortest: Y–S 5.3 per nm² at 2.80–3.10 Å, Sb–Nd 2.6 per nm² at 3.11 Å, Sb–Rb 2.6 per nm² at 3.34 Å", "structure": {"cell_A": [[4.196, 0.0, 0.0], [0.0, 9.045, 0.0], [0.0, 0.0, 43.2]], "symbols": "S Rb Nd S S Rb Nd S S Rb Nd S S Rb Nd S S Rb Nd S S Rb Nd S Y Sb Y Sb Y Sb Y Sb Y Sb Y Sb Y Sb Y Sb", "substrate_atoms": 24, "positions_from_the_learned_potential_A": [[0.0, 1.72, 7.51], [2.1, 8.16, 7.53], [2.1, 3.55, 7.82], [0.0, 5.56, 7.88], [2.1, 3.72, 10.63], [0.0, 1.15, 10.78], [4.19, 5.73, 10.76], [2.1, 7.67, 10.95], [0.0, 5.79, 13.7], [2.1, 3.21, 13.9], [2.1, 7.73, 13.9], [4.2, 0.62, 14.11], [2.1, 7.74, 16.76], [4.2, 5.15, 16.97], [4.2, 0.63, 16.97], [2.1, 2.57, 17.18], [4.2, 0.7, 19.88], [2.1, 7.17, 20.08], [2.1, 2.65, 20.09], [4.19, 4.6, 20.31], [2.09, 2.68, 23.22], [4.19, 0.11, 22.98], [4.19, 4.71, 23.22], [2.09, 6.66, 23.46], [0.0, 0.12, 35.43], [2.1, 2.38, 35.69], [2.1, 2.38, 32.51], [0.0, 0.12, 32.44], [0.0, 0.12, 29.38], [2.1, 2.39, 29.38], [2.09, 2.36, 26.2], [4.19, 0.13, 26.34], [0.0, 4.64, 35.43], [2.1, 6.9, 35.69], [2.1, 6.9, 32.51], [0.0, 4.64, 32.44], [0.01, 4.64, 29.4], [2.1, 6.9, 29.4], [2.09, 6.93, 26.23], [4.19, 4.63, 26.37]], "relaxed_positions_A": [[0.0, 1.72, 7.51], [2.1, 8.16, 7.53], [2.1, 3.55, 7.82], [0.0, 5.56, 7.88], [2.1, 3.72, 10.63], [0.0, 1.15, 10.78], [4.19, 5.73, 10.76], [2.1, 7.67, 10.95], [0.0, 5.79, 13.7], [2.1, 3.21, 13.9], [2.1, 7.73, 13.9], [4.2, 0.62, 14.11], [2.1, 7.74, 16.76], [4.2, 5.15, 16.97], [4.2, 0.63, 16.97], [2.1, 2.57, 17.18], [4.2, 0.7, 19.81], [2.1, 7.14, 20.05], [2.1, 2.63, 20.07], [4.2, 4.55, 20.26], [2.1, 2.65, 23.07], [4.19, 0.05, 22.91], [4.19, 4.64, 23.15], [2.1, 6.55, 23.35], [-0.0, 0.08, 35.38], [2.1, 2.34, 35.64], [2.1, 2.34, 32.46], [-0.0, 0.08, 32.39], [-0.0, 0.08, 29.31], [2.1, 2.34, 29.31], [2.1, 2.31, 26.15], [4.2, 0.08, 26.24], [-0.0, 4.6, 35.38], [2.1, 6.86, 35.64], [2.1, 6.86, 32.46], [-0.0, 4.6, 32.39], [0.0, 4.6, 29.33], [2.1, 6.86, 29.32], [2.1, 6.86, 26.13], [4.2, 4.57, 26.26]], "largest_force_eV_per_A": 0.076}, "notes_on_the_results": {"warnings": ["YSb has few states at its Fermi level, which its faces, strain or doping can therefore move, and it's calculated without spin–orbit coupling."]}, "run_times": ["structure search with the learned potential PET-MAD and D3 (40 atoms): 98 s on 16 vCPUs (AMD EPYC).", "r²SCAN+rVV10 potentials and edges of a bulk crystal in our DFT code (4 atoms): 6 s on 16 vCPUs (AMD EPYC).", "HSE06 band edges of a bulk crystal in our DFT code (4 atoms): 14 s on 16 vCPUs (AMD EPYC).", "r²SCAN+rVV10 relaxation of a slab in our DFT code, 3 runs (16 to 40 atoms): 26 to 70 s each on 16 vCPUs (Intel Xeon).", "r²SCAN+rVV10 single point of a slab in our DFT code, 3 runs (16 to 40 atoms): 72 to 350 s each on 16 vCPUs (Intel Xeon)."]}